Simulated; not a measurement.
{"property": "local vibrational modes of a defect", "host": "4H-SiC", "formula": "SiC", "defect": "Mg on a site of Si paired with N on a site of C", "symbol": "Mg_Si–N_C", "charge": "-1", "space_group_of_the_host": "P6_3mc", "series": ["Local modes of N on a site of C paired with another defect, in 4H-SiC", "Local modes of Mg_Si–N_C in 4H-SiC, by charge", "Local modes of Mg_Si–N_C(-1) across hosts"], "method": "Every value is calculated by DFT, and not measured, in the plane-wave PAW program VASP 6.6.1, and is in the meta-GGA r²SCAN unless it's under another method's name. The cell has 96 sites, on the lattice of r²SCAN in our DFT code, with one mean-value k-point, a cutoff of 500 eV and the PAW files C_GW_new, Mg, N_GW_new and Si. Its charge has a uniform background, and its forces no correction for that. Each run began with a rough one in PBEsol, from neutral atoms, whose mismatch in charge can set off a BRMIX warning there. The form and spin that it starts from were the lowest at this charge in HSE06, in a search of many sites, shapes and spins in our DFT code, on an earlier build, in which this charge is stable for some Fermi levels. That leaves out states whose carrier spreads into the host's bands. Such a search misses a lower form in about 4% of cases. r²SCAN relaxed that start, and moved the light atom (N#1) by ±0.02 Å along three axes. The other force constants began as the perfect supercell's in r²SCAN, with guessed springs for new bonds. Those that a local mode needs were then calculated, by further moves along it, until at least 95% of it lay along calculated moves. That analysis is by our own code. To compare methods, the screened hybrid HSE06 and the GGAs PBEsol and RPBE were each set to relax the defect in that cell, and to move it there along the highest of those modes, up to three (only the highest of a degenerate set), allowing for a small change in their shape. All keep that one lattice. Each method's own would change its values. There is no dispersion term, spin–orbit coupling, temperature or zero-point expansion of the lattice.", "lab_check": "For modes of heavier atoms, r²SCAN passed a check against 45 measured lines in semiconductors, with none in an oxide. It found no mode for one. Its harmonic values of the rest were 2.0% off on average and 9% at worst, and its changes between defects in one host were 8% off, with the right sign in 269 of the 270 that were over 3%. HSE06 was about 2% off, and PBEsol and RPBE 3 to 4% too low. Over both H and heavier atoms, 45 isotope shifts were 4.6% off. Most of the measured lines were read in abstracts, reviews and tables, and no mode in a gap of the host's bands was among them.", "known_error": "In 95 defects in oxides, nitrides and other crystals with wide gaps, a cell of about twice this size changed local modes by 0.5% on average and 2.6% at most, but for one that relaxed otherwise. A 2×2×2 k-mesh changed those of about 120 defects by 0.2% on average and 3% at most. Harder PAW files at 950 eV changed 115 defects' modes by 0.5% on average and 7% at most. Moving every atom changed three defects' by at most 0.2%. A mode near a band's edge can count as local in one cell and not in another, and one can be missed if it's weakly localised, above all in a gap, or if it lies mostly on a displaced neighbour. Under 1,000 cm⁻¹ HSE06's values, which come from its forces, are now and then rough. ", "definitions": "A local mode here lies outside the perfect crystal's phonon bands (over 1% above their top, or in a gap and 2.5% clear of them), and has at least 30% of its kinetic energy on the light atoms and their neighbours. The defect's other atoms may have modes of their own, which are given apart, and only where they were calculated and lie over 2% above the bands. The point group is that of the atoms within about 3 Å of the defect, to 0.05 Å. Modes that it makes degenerate are given as one, at their mean, since the cell's shape and its k-points can split them, and can lower the point group too. Wavenumbers are harmonic unless they're called anharmonic, and are for each element's commonest isotope. Whether a mode shows in infrared absorption or Raman scattering isn't calculated. A light atom's force constants and own wavenumbers are with every other atom held, along its three principal axes, and aren't lines of a spectrum. Its quartiles are those of the wavenumbers among which its kinetic energy along that axis is shared once all atoms move. Inside the host's bands these are rough, since they rest mostly on the perfect crystal's force constants, and are no sharp lines. A small v is a vacancy.", "structure_in_r²SCAN": {"shape": "One Mg lies on a 4-fold site of Si, with 3 C at 2.07 to 2.09 Å and 1 N at 2.09 Å. One N lies on a 4-fold site of C, with 3 Si at 1.82 to 1.83 Å and 1 Mg at 2.09 Å. Those two atoms are 2.09 Å apart.", "point_group": "Cs", "atoms_Å": {"N#1": "0.000 0.000 0.000", "Si#2": "-1.374 -0.974 0.682", "Si#3": "0.156 1.678 0.682", "Si#4": "0.157 -0.091 -1.816", "Mg#5": "1.716 -0.990 0.664", "C#6": "1.717 -2.954 0.014", "C#7": "3.419 -0.009 0.013"}, "largest_force_left_eV/Å": 0.007}, "electrons_in_r²SCAN": {"net_spin_μB": 0, "least_gap_within_one_spin_at_the_k_point_eV": 2.71, "energies_of_other_net_spins_above_it_unrelaxed_eV": {"2 μB": 2.78}}, "top_of_the_host's_phonon_bands_in_r²SCAN": "956 cm⁻¹, from the force constants of a perfect cell of 160 sites. Those lack the long-range field of the longest longitudinal optical waves, which may lie higher, or in a gap. Without that field a gap among the optical bands can also close, and a mode in it then isn't listed.", "local_modes": [{"r²SCAN_wavenumber_cm⁻¹": 715, "degeneracy": 1, "lies": "in the gap between the host's phonon bands, from 627 to 740 cm⁻¹", "shares_of_its_kinetic_energy": {"N#1": 0.55, "Si#3": 0.08, "Si#2": 0.07}, "moves_for_a_longest_of_1": {"N#1": "-0.49 -0.87 -0.03", "Si#2": "0.19 0.14 -0.07", "Si#3": "0.03 0.25 0.07", "Si#4": "0.03 0.05 0.00", "C#6": "0.02 -0.07 -0.05"}, "changes_of_bonds_with_those_moves": {"N#1–Si#2": -1.07, "N#1–Si#3": 1.12}, "direction_of_N#1's_move": "88° from the c axis", "isotopes_in_r²SCAN": [{"change": "¹⁵N in place of ¹⁴N at N#1", "wavenumber_cm⁻¹": 701, "shift_cm⁻¹": -14.4}], "by_method_cm⁻¹": {"r²SCAN": 715, "HSE06": 725, "PBEsol": 713, "RPBE": 714}, "methods'_range_as_%_of_their_mean": 1.7}, {"r²SCAN_wavenumber_cm⁻¹": 710, "degeneracy": 1, "lies": "in the gap between the host's phonon bands, from 627 to 740 cm⁻¹", "shares_of_its_kinetic_energy": {"N#1": 0.47, "C#7": 0.08, "C#6": 0.07, "Si#4": 0.06, "Si#2": 0.04, "Si#3": 0.03}, "moves_for_a_longest_of_1": {"N#1": "-0.38 0.17 0.91", "Si#2": "0.15 0.06 -0.11", "Si#3": "0.03 -0.14 -0.10", "Si#4": "0.00 0.00 -0.26", "Mg#5": "0.09 -0.04 -0.11", "C#6": "-0.02 0.38 0.12", "C#7": "-0.37 -0.19 0.16"}, "changes_of_bonds_with_those_moves": {"N#1–Si#2": -0.72, "N#1–Si#3": -0.62, "N#1–Si#4": 1.2, "N#1–Mg#5": 0.16}, "direction_of_N#1's_move": "24° from the c axis", "isotopes_in_r²SCAN": [{"change": "¹⁵N in place of ¹⁴N at N#1", "wavenumber_cm⁻¹": 702, "shift_cm⁻¹": -8.0}], "by_method_cm⁻¹": {"r²SCAN": 710, "HSE06": 718, "PBEsol": 703, "RPBE": 705}, "methods'_range_as_%_of_their_mean": 2.1}], "light_atoms_in_r²SCAN": [{"atom": "N#1", "neighbours_Å": {"Si#2": 1.817, "Si#3": 1.818, "Si#4": 1.825, "Mg#5": 2.089}, "principal_axes": [{"axis": "0.49 0.87 0.01", "force_constant_eV/Å²": 24.8, "own_wavenumber_cm⁻¹": 694, "quartiles_cm⁻¹": [710, 710, 740]}, {"axis": "0.36 -0.19 -0.91", "force_constant_eV/Å²": 23.8, "own_wavenumber_cm⁻¹": 680, "quartiles_cm⁻¹": [700, 710, 710]}, {"axis": "0.79 -0.46 0.41", "force_constant_eV/Å²": 16.7, "own_wavenumber_cm⁻¹": 569, "quartiles_cm⁻¹": [520, 600, 620]}]}], "bonds_by_method_Å": {"mean from N#1 to Si#2, Si#3 and Si#4": {"r²SCAN": 1.82, "HSE06": 1.818, "PBEsol": 1.821, "RPBE": 1.823}}, "host_crystal": {"primitive_cell_Å": ["3.0779 0.0000 0.0000", "-1.5390 2.6655 0.0000", "0.0000 0.0000 10.0772"], "supercell_matrices": {"96 sites": [[4, 2, 0], [-2, 2, 0], [1, 2, 1]]}}, "run_times": ["r²SCAN relaxation, force constants and local modes, in VASP, in the small cell (96 atoms): 4,044 s on 16 vCPUs (AMD EPYC).", "HSE06 relaxation and displacements, in VASP, in the small cell (96 atoms): 783 s on 32 vCPUs (AMD EPYC).", "PBEsol relaxation and displacements, in VASP, in the small cell (96 atoms): 267 s on 16 vCPUs (AMD EPYC).", "RPBE relaxation and displacements, in VASP, in the small cell (96 atoms): 141 s on 16 vCPUs (Intel Xeon).", "r²SCAN single point at another spin, in VASP, in the small cell (96 atoms): 116 s on 16 vCPUs (AMD EPYC)."]}